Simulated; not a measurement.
{"formula": "Nb3NiAl2N", "space_group": "Fd-3m", "property": "orbital make-up of the electronic states", "method": {"name": "r²SCAN, with Löwdin's projections of the states", "program": "our DFT code", "known_error": "In our tests on 61 crystals, our DFT code and VASP agreed within 0.05 eV on a centre and 1 point on a share nine times in ten, but another choice of orbitals often changes a share by 10 to 60% of itself, and typically moves a centre by 0.1 eV, or by 0.3 for an early metal's d and 0.7 for a metal's p."}, "notes": ["Our DFT code projects the states on free atoms' orbitals, made orthogonal by Löwdin's method, and our own script averages over energy, so counts and shares are approximate.", "A shell's centre is the mean energy of the middle 80% of its filled states, over all its element's atoms, and its marks are the means around their 10% and 90% points. Its count includes its share of the bonds, so a formally empty shell has one too.", "What a shell has below the lowest energy that is counted, as in the 2s bands of N, O and F, is left out, so its count can be short.", "Energies are from the Fermi level, and states are counted down to −12 eV. A shell may have gaps between its marks, so its centre is a mean and needn't be a level. Weight in a distant band can pull a mark far out, and the centre too.", "Densities of states are of both spins, and are converged to about 5%, except beside narrow peaks and in dips. Those at the Fermi level are averaged over about 0.1 eV, so beside a steep edge they take in its tail.", "The rest of the states lies in shells that aren't named, such as most elements' outer s, or in no orbital, as between the atoms. Most metals' empty p shells aren't projected on, so their neighbours' counts and shares take in part of that weight."], "values": {"filled_shells": {"Nb 4d": {"electrons_per_atom": 4.0, "centre_eV": -2.7, "lower_mark_eV": -6.2, "upper_mark_eV": -0.5}, "Ni 3d": {"electrons_per_atom": 8.9, "centre_eV": -2.26, "lower_mark_eV": -3.4, "upper_mark_eV": -0.9}, "Al 3p": {"electrons_per_atom": 2.4, "centre_eV": -3.37, "lower_mark_eV": -7.1, "upper_mark_eV": -1.0}, "N 2p": {"electrons_per_atom": 4.0, "centre_eV": -5.95, "lower_mark_eV": -7.2, "upper_mark_eV": -4.0}}, "states_at_the_fermi_level_per_eV_per_atom": 0.48, "mean_states_per_eV_per_atom_in_ranges_from_the_fermi_level": {"−1.5 to 0 eV": 0.6, "−0.3 to 0 eV": 0.71, "0 to 0.3 eV": 0.45, "0 to 1.5 eV": 0.52}, "shares_at_the_fermi_level_percent": {"Nb 4d": 64, "Ni 3d": 20, "Al 3p": 8, "N 2p": 5, "the rest": 4}, "states_at_the_fermi_level_per_eV_per_atom_of_its_element": {"Nb 4d": 0.72, "Ni 3d": 0.69, "Al 3p": 0.13, "N 2p": 0.15}}, "structure": {"origin_choice": 2, "cell": {"a": 11.55}, "sites": [["Nb", "48f", 0.4378, 0.125, 0.125], ["Ni", "16c", 0, 0, 0], ["Al", "32e", 0.2073, 0.2073, 0.2073], ["N", "16d", 0.5, 0.5, 0.5]], "relaxed_in": "r²SCAN", "starting_structure": "a guess, made by putting other elements into another crystal's structure, and relaxing or resizing it with learned potentials"}, "ground_state": {"method": "r²SCAN", "program": "our DFT code", "energy_above_hull_meV_per_atom": 0, "magnetic_order": "none"}, "notes_on_the_results": {"notes": ["Within 1.5 eV of the Fermi level the density of states, per eV and atom and averaged over about 0.1 eV, is highest (0.76) at −1.20 eV. Within 1.5 eV of the Fermi level it is lowest (0.35) at −0.40 eV."]}, "run_times": {"this_property": ["Our DFT code, r²SCAN single point with density of states (28 atoms, 6×6×6 k-mesh, 10×10×10 k-mesh for the density of states): 52 s on 16 vCPUs (Intel Xeon)."]}}